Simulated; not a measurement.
{"formula": "Ti3AgN", "space_group": "Cmcm", "property": "orbital make-up of the electronic states", "method": {"name": "r²SCAN, with Löwdin's projections of the states", "program": "our DFT code", "known_error": "In our tests on 61 crystals, our DFT code and VASP agreed within 0.05 eV on a centre and 1 point on a share nine times in ten, but another choice of orbitals often changes a share by 10 to 60% of itself, and typically moves a centre by 0.1 eV, or by 0.3 for an early metal's d and 0.7 for a metal's p."}, "notes": ["Our DFT code projects the states on free atoms' orbitals, made orthogonal by Löwdin's method, and our own script averages over energy, so counts and shares are approximate.", "A shell's centre is the mean energy of the middle 80% of its filled states, over all its element's atoms, and its marks are the means around their 10% and 90% points. Its count includes its share of the bonds, so a formally empty shell has one too.", "What a shell has below the lowest energy that is counted, as in the 2s bands of N, O and F, is left out, so its count can be short.", "Energies are from the Fermi level, and states are counted down to −12 eV. A shell may have gaps between its marks, so its centre is a mean and needn't be a level. Weight in a distant band can pull a mark far out, and the centre too.", "Densities of states are of both spins, and are converged to about 5%, except beside narrow peaks and in dips. Those at the Fermi level are averaged over about 0.1 eV, so beside a steep edge they take in its tail.", "The rest of the states lies in shells that aren't named, such as most elements' outer s, or in no orbital, as between the atoms. Most metals' empty p shells aren't projected on, so their neighbours' counts and shares take in part of that weight."], "structure": {"cell": {"a": 3.056, "b": 11.126, "c": 8.372}, "sites": [["Ti", "4c", 0, 0.036, 0.25], ["Ti", "8f", 0, 0.381, 0.0435], ["Ag", "4c", 0, 0.7459, 0.25], ["N", "4a", 0, 0, 0]], "relaxed_in": "r²SCAN", "starting_structure": "a guess, made by putting other elements into a structure that a learned potential had relaxed, and scaling its cell"}, "values": {"filled_shells": {"Ti 3d": {"electrons_per_atom": 2.8, "centre_eV": -1.83, "lower_mark_eV": -5.6, "upper_mark_eV": -0.2}, "Ag 4d": {"electrons_per_atom": 9.7, "centre_eV": -5.45, "lower_mark_eV": -6.0, "upper_mark_eV": -4.8}, "N 2p": {"electrons_per_atom": 4.2, "centre_eV": -5.35, "lower_mark_eV": -6.4, "upper_mark_eV": -4.0}}, "states_at_the_fermi_level_per_eV_per_atom": 0.78, "mean_states_per_eV_per_atom_in_ranges_from_the_fermi_level": {"−1.5 to 0 eV": 0.87, "−0.3 to 0 eV": 0.82, "0 to 0.3 eV": 0.63, "0 to 1.5 eV": 0.8}, "shares_at_the_fermi_level_percent": {"Ti 3d": 85, "Ag 4d": 3, "N 2p": 1, "the rest": 10}, "states_at_the_fermi_level_per_eV_per_atom_of_its_element": {"Ti 3d": 1.1, "Ag 4d": 0.13, "N 2p": 0.043}}, "ground_state": {"method": "r²SCAN", "program": "our DFT code", "energy_above_hull_meV_per_atom": 58, "magnetic_order": "none"}, "notes_on_the_results": {"notes": ["Within 1.5 eV of the Fermi level the density of states, per eV and atom and averaged over about 0.1 eV, is highest (1.10) at +1.35 eV. Within 1.5 eV of the Fermi level it is lowest (0.53) at +0.25 eV."]}, "run_times": {"this_property": ["Our DFT code, r²SCAN single point with density of states (10 atoms, 720 k-points, 3,872-point k-mesh for the density of states): 24 s on 16 vCPUs (AMD EPYC)."]}}